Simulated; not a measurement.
{"series": "Competing phases: perovskite BaTiO₃ with 3 M for Ba and 3 Al for Ti in 8 formula units, with its cations in a quasi-random order, stress-free", "what_changes": "M", "about": "These values are gathered from the members' own records, and the series may have further members that aren't given here. A pair of members is compared in the methods that have both. The methods disagree on it if two put it in opposite orders, each by more than any stated margin, and it's otherwise too close to tell if one is within that margin. Signs are counted likewise. A percentage is null where the mean size is within the margin. Agreement between methods doesn't show that they're right.", "quantities": [{"quantity": "its energy over the compounds into which it could split, in meV per formula unit", "methods_and_checks": ["DFT in VASP at 0 K, in small ordered cells, from structures that the learned potential PET-MAD proposed. Each functional has its own relaxations, but for HSE06, which is on the r²SCAN+rVV10 structures. For such cells it has no check against measurements. A doped cell is one arrangement in one shape of cell, either of which can decide the sign of a change."], "members": [{"member": "La", "note": "As the cell repeats, its added La and Al atoms form endless sheets of sites under 4 Å apart.", "r²SCAN+rVV10": 160.7, "PBEsol": 140.1, "LDA": 132.8, "HSE06": 158.4}, {"member": "Nd", "note": "As the cell repeats, its added Nd and Al atoms form endless sheets of sites under 4 Å apart. ", "r²SCAN+rVV10": 231.9, "PBEsol": 206.4, "LDA": 201.1, "HSE06": 246.0}, {"member": "Y", "note": "As the cell repeats, its added Y and Al atoms form endless sheets of sites under 4 Å apart.", "r²SCAN+rVV10": 424.2, "PBEsol": 383.3, "LDA": 386.8, "HSE06": 420.3}], "agreement": {"margin": 1.5, "all methods": {"on_each_member's_sign": {"agree": 3, "disagree": 0}, "on_each_pair's_order": {"agree": 3, "disagree": 0}}, "PBEsol against r²SCAN+rVV10": {"on_each_member's_sign": {"agree": 3, "disagree": 0}, "on_each_pair's_order": {"agree": 3, "disagree": 0}, "mean_difference": -29.0, "mean_absolute_difference_as_percent_of_the_mean_size": 10.7, "mean_absolute_difference_in_changes_between_members_as_percent_of_their_mean_size": 7.7}, "LDA against r²SCAN+rVV10": {"on_each_member's_sign": {"agree": 3, "disagree": 0}, "on_each_pair's_order": {"agree": 3, "disagree": 0}, "mean_difference": -32.0, "mean_absolute_difference_as_percent_of_the_mean_size": 11.8, "mean_absolute_difference_in_changes_between_members_as_percent_of_their_mean_size": 3.6}, "HSE06 against r²SCAN+rVV10": {"on_each_member's_sign": {"agree": 3, "disagree": 0}, "on_each_pair's_order": {"agree": 3, "disagree": 0}, "mean_difference": 2.63, "mean_absolute_difference_as_percent_of_the_mean_size": 2.5, "mean_absolute_difference_in_changes_between_members_as_percent_of_their_mean_size": 6.8}}}]}